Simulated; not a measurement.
{"series": "Wet etching of SiF₃–N(SiH₃)₂ by HF₂⁻", "what_changes": "the number of explicit waters", "about": "These values are gathered from the members' own records, and the series may have further members that aren't given here. A pair of members is compared in the methods that have both. The methods disagree on it if two put it in opposite orders, each by more than any stated margin, and it's otherwise too close to tell if one is within that margin. Signs are counted likewise. A percentage is null where the mean size is within the margin. Agreement between methods doesn't show that they're right.", "quantities": [{"quantity": "the free-energy barrier at 25 °C, in kJ/mol, as the largest rise from the separate reactants, their complex or an intermediate", "methods_and_checks": ["Each cluster is a free molecule, whose name gives the bond that breaks after a dash, or as atoms 1 and 2 of its SMILES, and one step's rate isn't a film's etch rate. The functionals' values are def2-TZVPD single points by PySCF 2.15.1, in SMD water unless another continuum is named, on B3LYP-D4's structures, which a learned potential proposed, and with B3LYP-D4's vibrations. Any CCSD(T) is Psi4 1.11's DLPNO, with MP2's correction to the basis limit and ωB97M-V's solvation. The separate reactants are the cluster alone, and the etchant with its waters, each at 1 mol/L but for water, which is pure. Every method's barrier is along the path whose top is the lowest found by ωB97M-V, though it may start from a minimum beside that path, and every method's highest free energy is on that same path, which needn't be the lowest by the other methods. These calculations missed their check against measurements. ωB97M-V's barriers are 13 kJ/mol (17%) off on average for molecules in water, and order 49 of 53 clearly different pairs rightly, but its differences are about as far off as the measured ones are large. Against films' etch rates it's 27 kJ/mol (30%) off for Si, Ge and their compounds, and 44 (54%) too low for metals' oxides. It orders only 24 of 35 clear pairs of films rightly, and wrongly makes nitride faster than silica in dilute HF, and Ge slower than Si in H₂O₂.", {"for": ["no further water molecules", "1 further water molecule"], "about": "The continuum alone hydrates a small ion too weakly, so with few waters the separate reactants lie too high, by tens of kJ/mol where there are none, and the levels above them are too low. The barrier can still be much higher, with so little water to carry a proton or hydrate the group that leaves."}], "members": [{"member": "no further water molecules", "note": "Associative.", "ωB97M-V": 52.3, "PBE0-D3(BJ)": 51.5, "r²SCAN-D4": 43.6, "LC-ωPBE-D3(BJ)": 49.0, "CCSD(T)": 60.1, "ωB97M-V in C-PCM": 54.6}, {"member": "1 further water molecule", "note": "Associative.", "ωB97M-V": 45.9, "PBE0-D3(BJ)": 50.6, "r²SCAN-D4": 43.9, "LC-ωPBE-D3(BJ)": 49.4, "CCSD(T)": 49.4, "ωB97M-V in C-PCM": 47.8}, {"member": "2 further water molecules", "note": "Associative.", "ωB97M-V": 37.3, "PBE0-D3(BJ)": 44.5, "LC-ωPBE-D3(BJ)": 38.4, "CCSD(T)": 51.3, "ωB97M-V in C-PCM": 53.8}, {"member": "3 further water molecules", "note": "Associative. Its record lists a doubt.", "ωB97M-V": 35.3, "PBE0-D3(BJ)": 42.1, "r²SCAN-D4": 31.7, "LC-ωPBE-D3(BJ)": 43.2, "CCSD(T)": 43.5, "ωB97M-V in C-PCM": 36.7}, {"member": "4 further water molecules", "note": "Associative.", "ωB97M-V": 31.0, "PBE0-D3(BJ)": 37.9, "r²SCAN-D4": 29.5, "LC-ωPBE-D3(BJ)": 37.3, "ωB97M-V in C-PCM": 34.0}, {"member": "6 further water molecules", "note": "Associative. Its record lists a doubt.", "ωB97M-V": 38.2, "PBE0-D3(BJ)": 40.5, "r²SCAN-D4": 39.2, "LC-ωPBE-D3(BJ)": 39.0, "ωB97M-V in C-PCM": 39.1}]}, {"quantity": "the path's highest free energy above the separate reactants at 25 °C, in kJ/mol", "methods_and_checks": ["Each cluster is a free molecule, whose name gives the bond that breaks after a dash, or as atoms 1 and 2 of its SMILES, and one step's rate isn't a film's etch rate. The functionals' values are def2-TZVPD single points by PySCF 2.15.1, in SMD water unless another continuum is named, on B3LYP-D4's structures, which a learned potential proposed, and with B3LYP-D4's vibrations. Any CCSD(T) is Psi4 1.11's DLPNO, with MP2's correction to the basis limit and ωB97M-V's solvation. The separate reactants are the cluster alone, and the etchant with its waters, each at 1 mol/L but for water, which is pure. Every method's barrier is along the path whose top is the lowest found by ωB97M-V, though it may start from a minimum beside that path, and every method's highest free energy is on that same path, which needn't be the lowest by the other methods. These calculations missed their check against measurements. ωB97M-V's barriers are 13 kJ/mol (17%) off on average for molecules in water, and order 49 of 53 clearly different pairs rightly, but its differences are about as far off as the measured ones are large. Against films' etch rates it's 27 kJ/mol (30%) off for Si, Ge and their compounds, and 44 (54%) too low for metals' oxides. It orders only 24 of 35 clear pairs of films rightly, and wrongly makes nitride faster than silica in dilute HF, and Ge slower than Si in H₂O₂.", {"for": ["no further water molecules", "1 further water molecule"], "about": "The continuum alone hydrates a small ion too weakly, so with few waters the separate reactants lie too high, by tens of kJ/mol where there are none, and the levels above them are too low. The barrier can still be much higher, with so little water to carry a proton or hydrate the group that leaves."}], "members": [{"member": "no further water molecules", "ωB97M-V": 26.4, "PBE0-D3(BJ)": 29.0, "r²SCAN-D4": 23.9, "LC-ωPBE-D3(BJ)": 29.8, "CCSD(T)": 28.0, "ωB97M-V in C-PCM": 28.7}, {"member": "1 further water molecule", "ωB97M-V": 34.4, "PBE0-D3(BJ)": 41.5, "r²SCAN-D4": 33.2, "LC-ωPBE-D3(BJ)": 41.3, "CCSD(T)": 40.7, "ωB97M-V in C-PCM": 35.4}, {"member": "2 further water molecules", "ωB97M-V": 29.9, "PBE0-D3(BJ)": 39.2, "r²SCAN-D4": 27.3, "LC-ωPBE-D3(BJ)": 38.1, "CCSD(T)": 42.9, "ωB97M-V in C-PCM": 38.6}, {"member": "3 further water molecules", "ωB97M-V": 35.3, "PBE0-D3(BJ)": 42.1, "r²SCAN-D4": 31.7, "LC-ωPBE-D3(BJ)": 43.2, "CCSD(T)": 43.5, "ωB97M-V in C-PCM": 36.7}, {"member": "4 further water molecules", "ωB97M-V": 31.0, "PBE0-D3(BJ)": 37.9, "r²SCAN-D4": 29.5, "LC-ωPBE-D3(BJ)": 37.3, "ωB97M-V in C-PCM": 34.0}, {"member": "6 further water molecules", "ωB97M-V": 38.2, "PBE0-D3(BJ)": 40.5, "r²SCAN-D4": 39.2, "LC-ωPBE-D3(BJ)": 39.0, "ωB97M-V in C-PCM": 39.1}], "agreement": {"margin": 4.0, "all methods": {"on_each_member's_sign": {"agree": 6, "disagree": 0}, "on_each_pair's_order": {"agree": 4, "disagree": 1, "too_close_to_tell": 10}}, "PBE0-D3(BJ) against ωB97M-V": {"on_each_member's_sign": {"agree": 6, "disagree": 0}, "on_each_pair's_order": {"agree": 5, "disagree": 0, "too_close_to_tell": 10}, "mean_difference": 5.83, "mean_absolute_difference_as_percent_of_the_mean_size": 17.9, "mean_absolute_difference_in_changes_between_members_as_percent_of_their_mean_size": 61.8}, "r²SCAN-D4 against ωB97M-V": {"on_each_member's_sign": {"agree": 6, "disagree": 0}, "on_each_pair's_order": {"agree": 8, "disagree": 0, "too_close_to_tell": 7}, "mean_difference": -1.73, "mean_absolute_difference_as_percent_of_the_mean_size": 6.4, "mean_absolute_difference_in_changes_between_members_as_percent_of_their_mean_size": 35.9}, "LC-ωPBE-D3(BJ) against ωB97M-V": {"on_each_member's_sign": {"agree": 6, "disagree": 0}, "on_each_pair's_order": {"agree": 6, "disagree": 0, "too_close_to_tell": 9}, "mean_difference": 5.58, "mean_absolute_difference_as_percent_of_the_mean_size": 17.2, "mean_absolute_difference_in_changes_between_members_as_percent_of_their_mean_size": 65.0}, "ωB97M-V in C-PCM against ωB97M-V": {"on_each_member's_sign": {"agree": 6, "disagree": 0}, "on_each_pair's_order": {"agree": 5, "disagree": 0, "too_close_to_tell": 10}, "mean_difference": 2.88, "mean_absolute_difference_as_percent_of_the_mean_size": 8.9, "mean_absolute_difference_in_changes_between_members_as_percent_of_their_mean_size": 58.4}, "CCSD(T) against ωB97M-V": {"on_each_member's_sign": {"agree": 4, "disagree": 0}, "on_each_pair's_order": {"agree": 2, "disagree": 0, "too_close_to_tell": 4}, "mean_difference": 7.28, "mean_absolute_difference_as_percent_of_the_mean_size": 23.1, "mean_absolute_difference_in_changes_between_members_as_percent_of_their_mean_size": 115.7}}}]}